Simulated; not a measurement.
{"series": "The (110) films of CoAl (CsCl type), with Cl on the upper face", "what_changes": "the thickness", "about": "These values are gathered from the members' own records, and the series may have further members that aren't given here. A pair of members is compared in the methods that have both. The methods disagree on it if two put it in opposite orders, each by more than any stated margin, and it's otherwise too close to tell if one is within that margin. Signs are counted likewise. A percentage is null where the mean size is within the margin. Agreement between methods doesn't show that they're right.", "quantities": [{"quantity": "the ballistic conductance per area along [001], in 1/(fΩ m²)", "methods_and_checks": ["Plane-wave DFT in VASP, for perfect, free-standing cuts through the crystal, relaxed in PBEsol, and scaled to each other method's lattice. The cover has one atom in each repeat of the bare film, or 8.9 per nm². It's perfectly ordered, so it changes the bands but scatters nothing. Its atoms lie 2.8 Å apart, in rows that are 4.0 Å apart and run at 0° to [001] and 90° to [1-10]. Sizes are nominal. The ballistic conductance counts the open channels at 300 K, and isn't a resistivity. It hasn't been checked against measurements."], "members": [{"member": "0.80 nm, of Al4Co4Cl", "note": "Cl atoms this close in their rows probably repel one another, so they bind more weakly than in a sparser cover, and their overlap may be much of the change in conductance.", "PBEsol": 0.842, "r²SCAN": 0.864, "RPBE": 0.814}, {"member": "1.20 nm, of Al6Co6Cl", "note": "Cl atoms this close in their rows probably repel one another, so they bind more weakly than in a sparser cover, and their overlap may be much of the change in conductance.", "PBEsol": 0.568, "r²SCAN": 0.578, "RPBE": 0.54}], "agreement": {"margin": 0.01, "all methods": {"on_each_member's_sign": {"agree": 2, "disagree": 0}, "on_each_pair's_order": {"agree": 1, "disagree": 0}}, "r²SCAN against PBEsol": {"on_each_member's_sign": {"agree": 2, "disagree": 0}, "on_each_pair's_order": {"agree": 1, "disagree": 0}, "mean_difference": 0.016, "mean_absolute_difference_as_percent_of_the_mean_size": 2.3, "mean_absolute_difference_in_changes_between_members_as_percent_of_their_mean_size": 4.4}, "RPBE against PBEsol": {"on_each_member's_sign": {"agree": 2, "disagree": 0}, "on_each_pair's_order": {"agree": 1, "disagree": 0}, "mean_difference": -0.028, "mean_absolute_difference_as_percent_of_the_mean_size": 4.0, "mean_absolute_difference_in_changes_between_members_as_percent_of_their_mean_size": 0.0}}}, {"quantity": "the ballistic conductance per area along [1-10], in 1/(fΩ m²)", "methods_and_checks": ["Plane-wave DFT in VASP, for perfect, free-standing cuts through the crystal, relaxed in PBEsol, and scaled to each other method's lattice. The cover has one atom in each repeat of the bare film, or 8.9 per nm². It's perfectly ordered, so it changes the bands but scatters nothing. Its atoms lie 2.8 Å apart, in rows that are 4.0 Å apart and run at 0° to [001] and 90° to [1-10]. Sizes are nominal. The ballistic conductance counts the open channels at 300 K, and isn't a resistivity. It hasn't been checked against measurements."], "members": [{"member": "0.80 nm, of Al4Co4Cl", "note": "Cl atoms this close in their rows probably repel one another, so they bind more weakly than in a sparser cover, and their overlap may be much of the change in conductance.", "PBEsol": 0.33, "r²SCAN": 0.4, "RPBE": 0.347}, {"member": "1.20 nm, of Al6Co6Cl", "note": "Cl atoms this close in their rows probably repel one another, so they bind more weakly than in a sparser cover, and their overlap may be much of the change in conductance.", "PBEsol": 0.319, "r²SCAN": 0.332, "RPBE": 0.311}], "agreement": {"margin": 0.01, "all methods": {"on_each_member's_sign": {"agree": 2, "disagree": 0}, "on_each_pair's_order": {"agree": 1, "disagree": 0}}, "r²SCAN against PBEsol": {"on_each_member's_sign": {"agree": 2, "disagree": 0}, "on_each_pair's_order": {"agree": 1, "disagree": 0}, "mean_difference": 0.0415, "mean_absolute_difference_as_percent_of_the_mean_size": 12.8, "mean_absolute_difference_in_changes_between_members_as_percent_of_their_mean_size": 518.2}, "RPBE against PBEsol": {"on_each_member's_sign": {"agree": 2, "disagree": 0}, "on_each_pair's_order": {"agree": 1, "disagree": 0}, "mean_difference": 0.0045, "mean_absolute_difference_as_percent_of_the_mean_size": 3.9, "mean_absolute_difference_in_changes_between_members_as_percent_of_their_mean_size": 227.3}}}, {"quantity": "the adsorption energy over half a molecule, in eV", "methods_and_checks": ["Plane-wave DFT in VASP, for perfect, free-standing cuts through the crystal, relaxed in PBEsol, and scaled to each other method's lattice. The cover has one atom in each repeat of the bare film, or 8.9 per nm². It's perfectly ordered, so it changes the bands but scatters nothing. Its atoms lie 2.8 Å apart, in rows that are 4.0 Å apart and run at 0° to [001] and 90° to [1-10]. Sizes are nominal. The ballistic conductance counts the open channels at 300 K, and isn't a resistivity. It hasn't been checked against measurements."], "members": [{"member": "0.80 nm, of Al4Co4Cl", "note": "Cl atoms this close in their rows probably repel one another, so they bind more weakly than in a sparser cover, and their overlap may be much of the change in conductance.", "PBEsol": -1.83, "r²SCAN": -1.81, "RPBE": -1.39}, {"member": "1.20 nm, of Al6Co6Cl", "note": "Cl atoms this close in their rows probably repel one another, so they bind more weakly than in a sparser cover, and their overlap may be much of the change in conductance.", "PBEsol": -1.83, "r²SCAN": -1.83, "RPBE": -1.4}], "agreement": {"margin": 0.03, "all methods": {"on_each_member's_sign": {"agree": 2, "disagree": 0}, "on_each_pair's_order": {"agree": 0, "disagree": 0, "too_close_to_tell": 1}}, "r²SCAN against PBEsol": {"on_each_member's_sign": {"agree": 2, "disagree": 0}, "on_each_pair's_order": {"agree": 0, "disagree": 0, "too_close_to_tell": 1}, "mean_difference": 0.01, "mean_absolute_difference_as_percent_of_the_mean_size": 0.5, "mean_absolute_difference_in_changes_between_members_as_percent_of_their_mean_size": null}, "RPBE against PBEsol": {"on_each_member's_sign": {"agree": 2, "disagree": 0}, "on_each_pair's_order": {"agree": 0, "disagree": 0, "too_close_to_tell": 1}, "mean_difference": 0.435, "mean_absolute_difference_as_percent_of_the_mean_size": 23.8, "mean_absolute_difference_in_changes_between_members_as_percent_of_their_mean_size": null}}}]}